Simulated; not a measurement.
{"material": "I-4 ZnAl₂Te₄(100) on Cmc2₁ Sr₂Nb₂O₇(010)", "family": "junctions of semiconductors and insulators", "design": {"substrate": "Sr2Nb2O7", "film": "ZnAl2Te4", "fit": 1}, "method": "One abrupt interface between two stoichiometric slabs in vacuum, at 0 K, with the film strained to the substrate. Indices are on the axes of each space group's standard setting. Each crystal was relaxed beforehand in r²SCAN+rVV10 in VASP. The learned potential PET-MAD ranked its faces and endings, and with D3 chose the arrangement, and but for magnetic metals and some other magnets set the film's thinning and inner displacements and each slab's far face, which DFT holds as they are. r²SCAN+rVV10 in our DFT code (PAW, 480 eV, dipole correction) relaxed up to 6 Å on each side of the interface, and the same atoms of each slab alone, for up to three pairs of endings. The values are those of the pair with the highest work of separation less the cost of its two cuts, which is the potential's less what the bare slabs gain in DFT. Band edges are those of the unstrained bulk crystals in HSE06, plus any spin–orbit shift from r²SCAN in VASP, lined up by the atoms' potentials in each slab's middle, and followed to the interface along any field there.", "check_against_measurements": {"summary": "The valence offsets were compared with published measurements on 103 pairs, whatever face was measured, and the conduction offsets on 40, many of them derived from measured gaps. They were 0.91 and 0.93 eV off (root mean square). Half of the valence offsets were within 0.38 eV, but 19 missed by over 1 eV, and the worst by 3.9 eV. Sorted afterwards, those with a face that is said to be made neutral by a partly filled plane, or with a warning of a field, did no better than predicting no change, and those with a gap of over 6 eV were about 1.2 eV off. The work and the dipole are unchecked. About a fifth of the library was added after this comparison: most of its magnets, ordered alloys and semimetals, every crystal of over 24 atoms, and those with Pr, Nd or a noble gas.", "properties": {"valence offset": {"bar": "missed, with a mean error in a change of 0.92 eV, against a bar of 0.35 and 1.76 for predicting no change", "least_change_taken_as_resolved": "0.95 eV"}, "conduction offset": {"bar": "missed, with a mean error in a change of 0.70 eV, against a bar of 0.35 and 1.42 for predicting no change", "least_change_taken_as_resolved": "0.95 eV"}}}, "known_limit": "Our DFT code often warns that a k-mesh, which is shifted off Γ, lacks the crystal's symmetry. For 107 bulk crystals with that warning, the HSE06 gaps were within 0.1 eV of VASP's. Its effect on the slabs is untested.", "warnings": ["Nothing tests how far the two crystals would react in time, or whether this interface could be grown. Other faces, endings or oxygen contents can give very different values."], "caution": "Some of these results are doubtful; see the notes after them.", "substrate": {"formula": "Sr2Nb2O7", "space_group": "Cmc2_1", "lattice_lengths_A": [3.961, 26.652, 5.713], "face": "(010)", "cells_in_the_ending": 1, "outer_planes_before_relaxing": "SrO, O at 0.4 Å, Nb at 1.4 Å, O at 1.7 Å", "on_the_relaxed_bare_face": "each element's outermost atom lies at a depth of 0.0 Å for O, 0.7 Å for Sr and 1.3 Å for Nb", "hse06_gap_eV": 4.05, "r2scan_rvv10_gap_without_spin_orbit_coupling_eV": 3.18, "spin_orbit_coupling_included": true, "bare_ionisation_energy_eV": 7.69, "bare_electron_affinity_eV": 3.64}, "film": {"formula": "ZnAl2Te4", "space_group": "I-4", "lattice_lengths_A": [6.006, 6.006, 11.836], "face": "(100)", "cells_in_the_ending": 1, "outer_planes_before_relaxing": "Te₂, ZnAl₂ at 1.6 Å (the cut goes through a plane of Te₄, and leaves it partly filled, with Te₂)", "on_the_relaxed_bare_face": "each element's outermost atom lies at a depth of 0.0 Å for Te, 1.5 Å for Al and 2.0 Å for Zn", "note": "The lattice lengths are the unstrained crystal's, and the bare levels the strained film's.", "hse06_gap_eV": 2.2, "r2scan_rvv10_gap_without_spin_orbit_coupling_eV": 2.06, "spin_orbit_coupling_included": true, "bare_ionisation_energy_eV": 6.06, "bare_electron_affinity_eV": 3.86}, "fit": "1 cell of ZnAl₂Te₄(100) on 3 of Sr₂Nb₂O₇(010), with [010] along [001], in 67.9 Å² and 174 atoms; the film is strained by +0.4% and −4.9% in the plane and +2.2% along its normal", "values": {"valence_offset_eV": 1.14, "conduction_offset_eV": -0.72, "work_of_separation_J_per_m2": 0.18, "shortest_distance_across_A": 3.2, "interface_dipole_eV": -0.49, "alignment": "straddling (type I), with the lower conduction edge in ZnAl₂Te₄ and the higher valence edge in ZnAl₂Te₄"}, "standard_errors": {}, "definitions": {"valence_offset_eV": "The film's valence edge less the substrate's.", "conduction_offset_eV": "The film's conduction edge less the substrate's.", "work_of_separation_J_per_m2": "The energy to part the interface into two relaxed slabs, with the film still strained.", "shortest_distance_across_A": "The shortest distance between an atom of the substrate and one of the film.", "interface_dipole_eV": "How far joining raises the film's levels against the substrate's, from where a common vacuum level puts them."}, "search": ["the learned potential PET-MAD, with D3's dispersion, relaxed 32 placings, and has a work of separation of 0.19 J/m² for this one", "Sr₂Nb₂O₇ ends, before relaxing and in one cell of its face, in SrO, O at 0.4 Å, Nb at 1.4 Å, O at 1.7 Å", "ZnAl₂Te₄ ends, before relaxing and in one cell of its face, in Te₂, ZnAl₂ at 1.6 Å (the cut goes through a plane of Te₄, and leaves it partly filled, with Te₂)"], "other_endings": [], "bonding": "shortest distance across 3.20 Å (Te–O, the film's atom first); contacts within 1.17 times their covalent radii and 0.7 Å of both atoms' shortest: Te–Sr 1.5 per nm² at 3.55 Å", "structure": {"cell_A": [[0.0, 5.713, 0.0], [-11.883, 0.0, 0.0], [0.0, 0.0, 60.48]], "symbols": "O Sr O Nb O O O Nb Sr O O O O Sr Nb O O O Nb O Sr O O Sr O Nb O O O Nb Sr O O O O Sr Nb O O O Nb O Sr O O Sr O Nb O O O Nb Sr O O O O Sr Nb O O O Nb O Sr O O Sr O Nb O O O Nb Sr O O O O Sr Nb O O O Nb O Sr O O Sr O Nb O O O Nb Sr O O O O Sr Nb O O O Nb O Sr O O Sr O Nb O O O Nb Sr O O O O Sr Nb O O O Nb O Sr O Te Te Zn Al Al Te Te Te Te Zn Al Al Te Te Te Te Zn Al Al Te Te Te Te Zn Al Al Te Te Te Te Zn Al Al Te Te Te Te Zn Al Al Te Te", "substrate_atoms": 132, "positions_from_the_learned_potential_A": [[-7.92, 1.04, 7.19], [-5.94, 2.41, 7.88], [-7.92, 3.89, 7.57], [-7.92, 5.46, 8.46], [-5.94, 5.67, 8.84], [-7.92, 1.75, 9.87], [-7.92, 4.61, 10.41], [-7.91, 2.88, 11.32], [-5.94, 0.02, 11.48], [-5.94, 2.99, 11.56], [-7.92, 1.42, 12.67], [-7.92, 4.28, 13.08], [-5.94, 0.14, 14.18], [-5.94, 2.87, 14.25], [-7.92, 0.01, 14.43], [-7.92, 1.74, 15.35], [-7.92, 4.56, 15.85], [-5.94, 2.88, 16.9], [-7.92, 2.69, 17.2], [-7.92, 1.18, 18.22], [-5.94, 5.35, 18.37], [-3.96, 3.9, 18.62], [-5.94, 1.04, 20.46], [-7.92, 2.5, 20.7], [-5.94, 4.04, 20.86], [-5.94, 5.55, 21.87], [-7.92, 0.03, 22.17], [-5.94, 1.7, 23.23], [-5.94, 4.6, 23.73], [-5.94, 2.86, 24.65], [-3.96, 0.02, 24.82], [-7.92, 3.0, 24.9], [-5.94, 1.42, 25.99], [-5.94, 4.28, 26.41], [-3.96, 0.05, 27.56], [-7.91, 2.88, 27.63], [-5.95, 0.0, 27.77], [-5.9, 1.73, 28.68], [-6.15, 4.55, 29.17], [-3.97, 3.01, 30.28], [-5.92, 2.61, 30.62], [-5.83, 1.05, 31.52], [-7.92, 5.3, 31.11], [-6.04, 3.89, 31.92], [-3.96, 1.04, 7.19], [-1.98, 2.41, 7.88], [-3.96, 3.89, 7.57], [-3.96, 5.46, 8.46], [-1.98, 5.67, 8.84], [-3.96, 1.75, 9.87], [-3.96, 4.61, 10.41], [-3.95, 2.88, 11.32], [-1.98, 0.02, 11.48], [-1.98, 2.99, 11.56], [-3.96, 1.42, 12.67], [-3.96, 4.28, 13.08], [-1.98, 0.14, 14.18], [-1.98, 2.87, 14.25], [-3.96, 0.01, 14.43], [-3.96, 1.74, 15.35], [-3.96, 4.56, 15.85], [-1.98, 2.88, 16.9], [-3.96, 2.69, 17.2], [-3.96, 1.18, 18.22], [-1.98, 5.35, 18.37], [-0.0, 3.9, 18.62], [-1.98, 1.04, 20.46], [-3.96, 2.5, 20.7], [-1.98, 4.04, 20.86], [-1.98, 5.55, 21.87], [-3.96, 0.03, 22.17], [-1.98, 1.7, 23.23], [-1.98, 4.6, 23.73], [-1.98, 2.86, 24.65], [-0.0, 0.02, 24.82], [-3.96, 3.0, 24.9], [-1.98, 1.42, 25.99], [-1.98, 4.28, 26.41], [-11.88, 0.18, 27.48], [-3.97, 2.88, 27.59], [-1.97, 0.0, 27.76], [-2.02, 1.74, 28.66], [-1.79, 4.56, 29.17], [-0.0, 2.71, 30.25], [-2.01, 2.6, 30.59], [-2.08, 1.02, 31.45], [-3.95, 5.17, 31.97], [-1.89, 3.86, 31.93], [-11.88, 1.04, 7.19], [-9.9, 2.41, 7.88], [-11.88, 3.89, 7.57], [-11.88, 5.46, 8.46], [-9.9, 5.67, 8.84], [-11.88, 1.75, 9.87], [-11.88, 4.61, 10.41], [-11.87, 2.88, 11.32], [-9.9, 0.02, 11.48], [-9.9, 2.99, 11.56], [0.0, 1.42, 12.67], [0.0, 4.28, 13.08], [-9.9, 0.14, 14.18], [-9.9, 2.87, 14.25], [0.0, 0.01, 14.43], [0.0, 1.74, 15.35], [0.0, 4.56, 15.85], [-9.9, 2.88, 16.9], [0.0, 2.69, 17.2], [0.0, 1.18, 18.22], [-9.9, 5.35, 18.37], [-7.92, 3.9, 18.62], [-9.9, 1.04, 20.46], [0.0, 2.5, 20.7], [-9.9, 4.04, 20.86], [-9.9, 5.55, 21.87], [0.0, 0.03, 22.17], [-9.9, 1.7, 23.23], [-9.9, 4.6, 23.73], [-9.9, 2.86, 24.65], [-7.92, 0.02, 24.82], [-11.88, 3.0, 24.9], [-9.9, 1.42, 25.99], [-9.9, 4.28, 26.41], [-7.93, 0.19, 27.48], [-0.01, 2.88, 27.62], [-9.9, 0.03, 27.73], [-9.9, 1.74, 28.67], [-9.89, 4.6, 29.18], [-7.91, 2.69, 30.26], [-9.9, 2.58, 30.63], [-9.91, 1.03, 31.56], [-0.01, 5.29, 31.1], [-9.89, 3.93, 31.84], [-9.7, 2.23, 53.29], [-6.5, 5.24, 53.21], [-10.6, 3.35, 51.25], [-5.57, 4.14, 51.17], [-8.16, 0.92, 51.76], [-3.51, 5.28, 50.13], [-0.77, 2.21, 50.09], [-6.8, 2.34, 49.89], [-9.39, 5.16, 49.88], [-5.12, 0.9, 48.47], [-11.06, 0.88, 48.48], [-2.14, 3.74, 48.46], [-9.49, 2.41, 47.03], [-6.7, 5.07, 47.0], [-0.76, 5.29, 46.87], [-3.55, 2.22, 46.85], [-11.08, 3.75, 45.41], [-5.11, 3.75, 45.41], [-8.1, 0.89, 45.4], [-3.54, 5.27, 43.96], [-0.76, 2.21, 43.93], [-6.7, 2.44, 43.8], [-9.49, 5.07, 43.78], [-5.14, 0.89, 42.34], [-11.05, 0.89, 42.34], [-2.16, 3.75, 42.33], [-9.49, 2.41, 40.89], [-6.7, 5.07, 40.86], [-0.76, 5.29, 40.73], [-3.55, 2.22, 40.71], [-11.05, 3.76, 39.28], [-5.12, 3.75, 39.27], [-8.09, 0.89, 39.28], [-3.48, 5.16, 37.79], [-0.87, 2.29, 37.89], [-6.73, 2.45, 37.65], [-9.43, 5.07, 37.6], [-4.73, 1.26, 36.48], [-11.49, 0.52, 36.6], [-2.19, 3.64, 35.98], [-0.51, 5.04, 34.59], [-3.77, 2.36, 34.44]], "relaxed_positions_A": [[-7.92, 1.04, 7.19], [-5.94, 2.41, 7.88], [-7.92, 3.89, 7.57], [-7.92, 5.46, 8.46], [-5.94, 5.67, 8.84], [-7.92, 1.75, 9.87], [-7.92, 4.61, 10.41], [-7.91, 2.88, 11.32], [-5.94, 0.02, 11.48], [-5.94, 2.99, 11.56], [-7.92, 1.42, 12.67], [-7.92, 4.28, 13.08], [-5.94, 0.14, 14.18], [-5.94, 2.87, 14.25], [-7.92, 0.01, 14.43], [-7.92, 1.74, 15.35], [-7.92, 4.56, 15.85], [-5.94, 2.88, 16.9], [-7.92, 2.69, 17.2], [-7.92, 1.18, 18.22], [-5.94, 5.35, 18.37], [-3.96, 3.9, 18.62], [-5.94, 1.04, 20.46], [-7.92, 2.5, 20.7], [-5.94, 4.04, 20.86], [-5.94, 5.55, 21.87], [-7.92, 0.03, 22.17], [-5.94, 1.7, 23.23], [-5.94, 4.6, 23.73], [-5.94, 2.86, 24.65], [-3.96, 0.02, 24.82], [-7.92, 3.0, 24.9], [-5.94, 1.42, 25.99], [-5.94, 4.28, 26.41], [-3.96, 0.08, 27.54], [-7.91, 2.89, 27.61], [-5.95, 0.02, 27.75], [-5.91, 1.74, 28.68], [-6.09, 4.57, 29.17], [-3.96, 2.98, 30.26], [-5.93, 2.64, 30.61], [-5.88, 1.08, 31.52], [-7.92, 5.33, 31.11], [-6.03, 3.92, 31.91], [-3.96, 1.04, 7.19], [-1.98, 2.41, 7.88], [-3.96, 3.89, 7.57], [-3.96, 5.46, 8.46], [-1.98, 5.67, 8.84], [-3.96, 1.75, 9.87], [-3.96, 4.61, 10.41], [-3.95, 2.88, 11.32], [-1.98, 0.02, 11.48], [-1.98, 2.99, 11.56], [-3.96, 1.42, 12.67], [-3.96, 4.28, 13.08], [-1.98, 0.14, 14.18], [-1.98, 2.87, 14.25], [-3.96, 0.01, 14.43], [-3.96, 1.74, 15.35], [-3.96, 4.56, 15.85], [-1.98, 2.88, 16.9], [-3.96, 2.69, 17.2], [-3.96, 1.18, 18.22], [-1.98, 5.35, 18.37], [0.0, 3.9, 18.62], [-1.98, 1.04, 20.46], [-3.96, 2.5, 20.7], [-1.98, 4.04, 20.86], [-1.98, 5.55, 21.87], [-3.96, 0.03, 22.17], [-1.98, 1.7, 23.23], [-1.98, 4.6, 23.73], [-1.98, 2.86, 24.65], [0.0, 0.02, 24.82], [-3.96, 3.0, 24.9], [-1.98, 1.42, 25.99], [-1.98, 4.28, 26.41], [-11.88, 0.17, 27.5], [-3.97, 2.89, 27.59], [-1.98, 0.02, 27.75], [-2.01, 1.75, 28.66], [-1.85, 4.57, 29.18], [0.0, 2.77, 30.23], [-1.99, 2.64, 30.59], [-2.03, 1.06, 31.45], [-3.96, 5.23, 31.69], [-1.9, 3.9, 31.92], [-11.88, 1.04, 7.19], [-9.9, 2.41, 7.88], [-11.88, 3.89, 7.57], [-11.88, 5.46, 8.46], [-9.9, 5.67, 8.84], [-11.88, 1.75, 9.87], [-11.88, 4.61, 10.41], [-11.87, 2.88, 11.32], [-9.9, 0.02, 11.48], [-9.9, 2.99, 11.56], [0.0, 1.42, 12.67], [0.0, 4.28, 13.08], [-9.9, 0.14, 14.18], [-9.9, 2.87, 14.25], [0.0, 0.01, 14.43], [0.0, 1.74, 15.35], [0.0, 4.56, 15.85], [-9.9, 2.88, 16.9], [0.0, 2.69, 17.2], [0.0, 1.18, 18.22], [-9.9, 5.35, 18.37], [-7.92, 3.9, 18.62], [-9.9, 1.04, 20.46], [0.0, 2.5, 20.7], [-9.9, 4.04, 20.86], [-9.9, 5.55, 21.87], [0.0, 0.03, 22.17], [-9.9, 1.7, 23.23], [-9.9, 4.6, 23.73], [-9.9, 2.86, 24.65], [-7.92, 0.02, 24.82], [-11.88, 3.0, 24.9], [-9.9, 1.42, 25.99], [-9.9, 4.28, 26.41], [-7.93, 0.18, 27.48], [-0.0, 2.88, 27.61], [-9.9, 0.04, 27.73], [-9.9, 1.74, 28.67], [-9.89, 4.6, 29.18], [-7.92, 2.75, 30.24], [-9.9, 2.62, 30.62], [-9.91, 1.07, 31.55], [0.01, 5.32, 31.07], [-9.9, 3.95, 31.85], [-9.7, 2.22, 53.29], [-6.5, 5.23, 53.21], [-10.6, 3.34, 51.25], [-5.56, 4.13, 51.18], [-8.16, 0.91, 51.76], [-3.5, 5.27, 50.13], [-0.77, 2.2, 50.09], [-6.8, 2.33, 49.89], [-9.39, 5.15, 49.88], [-5.12, 0.89, 48.47], [-11.06, 0.88, 48.48], [-2.14, 3.73, 48.46], [-9.48, 2.4, 47.03], [-6.7, 5.06, 47.0], [-0.76, 5.28, 46.87], [-3.55, 2.21, 46.85], [-11.08, 3.74, 45.41], [-5.11, 3.74, 45.41], [-8.1, 0.89, 45.4], [-3.54, 5.26, 43.96], [-0.76, 2.2, 43.93], [-6.7, 2.43, 43.8], [-9.49, 5.06, 43.78], [-5.14, 0.88, 42.34], [-11.05, 0.88, 42.34], [-2.16, 3.74, 42.33], [-9.48, 2.4, 40.89], [-6.7, 5.06, 40.86], [-0.76, 5.28, 40.73], [-3.55, 2.21, 40.71], [-11.05, 3.74, 39.27], [-5.12, 3.74, 39.26], [-8.09, 0.89, 39.27], [-3.47, 5.14, 37.8], [-0.86, 2.3, 37.86], [-6.72, 2.42, 37.63], [-9.43, 5.06, 37.59], [-4.71, 1.23, 36.46], [-11.5, 0.5, 36.57], [-2.22, 3.64, 35.94], [-0.52, 5.04, 34.57], [-3.8, 2.36, 34.41]], "largest_force_eV_per_A": 0.043}, "notes_on_the_results": {"warnings": ["ZnAl₂Te₄'s bare levels, and so the dipole, are those of its partly filled plane, and may be far from a real surface's. So may the line-up, where the crystals hardly bond."]}, "run_times": ["structure search with the learned potential PET-MAD and D3 (174 atoms): 357 s on 16 vCPUs (Intel Xeon).", "r²SCAN+rVV10 potentials and edges of a bulk crystal in our DFT code, 2 runs (7 to 22 atoms): 8 to 11 s each on 16 vCPUs (AMD EPYC, Intel Xeon).", "HSE06 band edges of a bulk crystal in our DFT code (22 atoms): 18 s on 60 vCPUs (AMD EPYC).", "HSE06 band edges of a bulk crystal in our DFT code (7 atoms): 9 s on 16 vCPUs (AMD EPYC).", "r²SCAN+rVV10 relaxation of a slab in our DFT code, 3 runs (42 to 174 atoms): 58 to 1,005 s each on 16 vCPUs (AMD EPYC, Intel Xeon).", "r²SCAN+rVV10 single point of a slab in our DFT code, 3 runs (42 to 174 atoms): 29 to 258 s each on 16 vCPUs (AMD EPYC, Intel Xeon)."]}